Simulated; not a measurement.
{"formula": "Ba3Pt2ZrO9", "space_group": "P6_3/mmc", "property": "effective masses", "method": {"name": "r²SCAN without spin–orbit coupling or phonons, as the bare bands' conductivity masses, averaged over each edge's carriers at 300 K", "program": "The DFT code and BoltzTraP2 26.3.1", "known_error": "Our tests don't cover masses that fail their checks, or that are from a gap under 0.1 eV."}, "notes": ["Carrier masses, by BoltzTraP2 on the DFT code's bands in r²SCAN without spin–orbit coupling, whose gap is 2.38 eV. They are averaged over the carriers in all of a band edge's valleys at 300 K, with one relaxation time. Below, k is in the reciprocal axes of the conventional cell. The figures in these notes are only a guide, and aren't given as values.", "The remaining notes are on the crystal's structure and ground state.", "In our tests on compounds of Rh, Ir, Pd, Pt or Au with oxygen or a halogen, the gap in r²SCAN was typically 30 to 50% narrower than HSE06's, which may itself be too wide.", "With spin–orbit coupling a gap in r²SCAN is usually too narrow, so it needn't be nearer the real one than the gap without."], "caution": "Some of these results are doubtful; see the notes after them.", "values": {"electron_mass_mₑ": null, "hole_mass_mₑ": null}, "structure": {"cell": {"a": 5.809, "c": 14.701}, "sites": [["Ba", "2b", 0, 0, 0.25], ["Ba", "4f", "1/3", "2/3", 0.0907], ["Pt", "4f", "1/3", "2/3", 0.6575], ["Zr", "2a", 0, 0, 0], ["O", "6h", 0.516, 0.032, 0.25], ["O", "12k", 0.1686, 0.3372, 0.5805]], "relaxed_in": "r²SCAN", "starting_structure": "a guess, made by putting other elements into another crystal's structure, and relaxing or resizing it with learned potentials"}, "ground_state": {"method": "r²SCAN", "program": "dft", "energy_above_hull_meV_per_atom": 0, "magnetic_order": "none"}, "notes_on_the_results": {"notes": ["Electrons, whose edge lies at a point near k = (0.23, 0.23, 0): 3.26 mₑ in the ab plane and 6.93 along c, with a harmonic mean of 3.95. Their band comes within 0.02 eV of that edge at M, where the gap counts as direct. Their density-of-states mass, with all bands and valleys, is 11.3 mₑ. At the edge's own wavevector, the next band lies 0.09 eV higher. Among the states within 0.1 eV of the edge, that vertical distance falls to zero.", "Holes, whose edge lies at M: 4.22 mₑ in the ab plane and 1.80 along c, with a harmonic mean of 2.91. Their density-of-states mass, with all bands and valleys, is 6.06 mₑ. At the edge's own wavevector, the next band lies 0.28 eV lower. Among the states within 0.1 eV of the edge, that vertical distance falls to zero.", "The interpolation failed our checks on a uniform k-mesh of 147 points, so these masses are from one of 1,176, with any finer points near the band edges.", "These masses aren't settled, since they fail our usual checks: an interpolated band edge lies 20 meV from the calculated one.", "The remaining notes are on the crystal's structure and ground state.", "The ground state's band edges weren't searched for again with spin–orbit coupling, so its gap with that may be too wide."]}, "run_times": {"this_property": ["r²SCAN single point with band energies, 32 runs (30 atoms, 32 k-points): from 11 s (bands at 16 k-points) to 1.7 min (bands at 748 k-points) on 16 vCPUs (AMD EPYC), summing to 34 min.", "r²SCAN single point with band energies, 3 runs (30 atoms, 32 k-points, bands at 1 k-point): 13 to 21 s each on 4 vCPUs (AMD EPYC), summing to 54 s.", "BoltzTraP2, band interpolation and Boltzmann transport (30 atoms, 12 bands, 528 irreducible k-points): 20 s on 4 vCPUs (Intel Xeon).", "BoltzTraP2, band interpolation and Boltzmann transport, 2 runs (30 atoms, 12 bands): 67 s (1,679 irreducible k-points) and 9.4 min (4,496 irreducible k-points) on 32 vCPUs.", "Together these used 15 vCPU-hours."]}}